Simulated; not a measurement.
{"formula": "Ca2C2At", "space_group": "C2/c", "property": "Bader charges", "method": {"name": "r²SCAN, with Bader's analysis of the density", "program": "our DFT code", "known_error": "In our tests on over 100 crystals, our DFT code's and VASP's mean charges of an element differed by 0.01 e in the median, and by about 0.3 e at most, in perchlorates, where our DFT code's match a calculation with all the electrons."}, "notes": ["A Bader charge is not an oxidation state: in a salt it's usually smaller, and in an alloy it also counts how the atoms share the space.", "Our own script averages the atoms' charges, and gives any maximum of the density on a bond between two like atoms of a non-metal or metalloid to those atoms.", "Electrons between the atoms, as in an electride, count as an atom's unless the density has a maximum there.", "The values leave out spin–orbit coupling.", "The remaining notes are on the crystal's structure and ground state.", "Nearly all the compounds of At from which the hull is built are copies of like elements' compounds, so a missing competing phase is likelier than usual.", "Spin–orbit coupling, left out unless a result names it, is strong in At. In our r²SCAN tests it raised four astatides' formation energies by 0.2 eV per At atom, lowered KAtF₄'s by as much, and narrowed the astatides' gaps by up to 0.9 eV."], "structure": {"cell": {"a": 15.301, "b": 4.309, "c": 7.256, "beta": 101.88}, "sites": [["Ca", "8f", 0.162, 0.179, 0.142], ["C", "8f", 0.2305, 0.3612, 0.5349], ["At", "4e", 0, 0.7276, 0.25]], "relaxed_in": "r²SCAN", "starting_structure": "a guess, made by putting other elements into another crystal's structure, with its cell estimated from like compounds, by learned potentials and a fit to DFT's volumes"}, "values": {"mean_charges_e": {"Ca": 1.45, "C": -1.03, "At": -0.84}, "mean_basin_volumes_Å3": {"Ca": 14.5, "C": 18.8, "At": 50.5}}, "ground_state": {"method": "r²SCAN", "program": "our DFT code", "energy_above_hull_meV_per_atom": 63, "magnetic_order": "none"}, "run_times": {"this_property": ["Our DFT code, r²SCAN single point with Bader charges (10 atoms, 432 k-points): 22 s on 16 vCPUs (Intel Xeon)."]}}